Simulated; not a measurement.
{"formula": "FrYSe2", "space_group": "R-3m", "property": "band gap", "method": {"name": "HSE06, without phonons or spin–orbit coupling, but for the values that name the coupling", "program": "dft", "known_error": "In our tests on 150 semiconductors to which it gave 1 to 4 eV, HSE06 missed the measured gap by 0.3 eV on average, and was up to about 1 eV too narrow in ionic ones."}, "notes": ["The change that spin–orbit coupling makes to the gap is from HSE06 made self-consistent with it.", "In our tests on 16 gaps under 4 eV, HSE06 with the coupling was 0.2 eV narrower than measured on average, and it can be 1 eV narrower in an ionic crystal.", "Coordinates of k are in the reciprocal axes of the conventional cell.", "The remaining notes are on the crystal's structure and ground state.", "Nearly all the compounds of Fr from which the hull is built are copies of like elements' compounds, so a missing competing phase is likelier than usual."], "structure": {"cell": {"a": 4.226, "c": 25.429}, "sites": [["Fr", "3a", 0, 0, 0], ["Y", "3b", 0, 0, 0.5], ["Se", "6c", 0, 0, 0.2276]], "relaxed_in": "r²SCAN+rVV10", "starting_structure": "a guess, made by putting other elements into another crystal's structure, with its cell estimated from like compounds, by learned potentials and a fit to DFT's volumes"}, "values": {"band_gap_eV": 2.61, "gap_type": "indirect", "valence_top_at": "Γ", "conduction_bottom_at": "zone-boundary point k = (0, 0.5, 1)", "least_direct_gap_eV": 3.0, "least_direct_gap_at": "Γ", "band_gap_with_spin_orbit_eV": 2.46, "least_direct_gap_with_spin_orbit_eV": 2.84}, "ground_state": {"method": "r²SCAN+rVV10", "program": "dft", "energy_above_hull_meV_per_atom": 0, "band_gap_eV": 2.14, "band_gap_with_spin_orbit_eV": 2.0, "magnetic_order": "none"}, "run_times": {"this_property": ["HSE06 single point with band energies (4 atoms, 100 k-points, bands at 1 k-point): 13 s on 16 vCPUs (Intel Xeon).", "HSE06 single point (4 atoms, 32 k-points): 7 s on 16 vCPUs (Intel Xeon).", "HSE06+SOC single point (4 atoms, 32 k-points): 1.8 min on 16 vCPUs (Intel Xeon).", "Together these used 34 vCPU-minutes."]}}